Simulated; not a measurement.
{"film": "amorphous Ga–Zn oxide (Ga:Zn = 1:1)", "defect": "one F in place of an O", "series": "F atoms in place of O in amorphous Ga–Zn oxide (Ga:Zn = 1:1), from site to site", "method": "Plane-wave PAW DFT in our DFT code, at the one k-point (¼, ¼, ¼) and at the film's own fixed lattice. r²SCAN found the structures, with the middle of a smooth cutoff at 330 eV in the searches and then at 540 eV. HSE06, DD-PBE0 and HISS are single points at those structures, at 510 eV. DD-PBE0 has 1/ε∞ = 0.306 of exact exchange, by the film's calculated ε∞, and HISS is a double range-separated hybrid. An even number of electrons was relaxed without spin, and then tested for a lower magnetic state in r²SCAN, but not in the hybrids. \"HSE06, relaxed\" is no single point, but has each structure converged again in HSE06. At each charge DFT relaxed starting structures about the site. Where a first round of those gave a form of the wanted sort, with an even number of electrons, a learned potential proposed more. The lowest form of that sort was taken, which needn't be the lowest in the cell. Where hops were searched, it then settled, step by step, into any lower minimum that it reaches with its charge kept, either over less than 0.2 eV or, if that minimum is no hop away, by a way no higher than its lowest hop. The film wasn't annealed about it. At +1 it's the ion F⁻ at the chosen O's site, or within 2.5 Å of it. At −1, r²SCAN searched for a form that traps two further electrons on metals, of which one lies within 4.2 Å of that site or of the ion. Where there is none, or the level (+1/−1) lies over the conduction edge, it's a shallow donor as far as this search shows, and any such trap is at most metastable. Its starts had the ion at or beside its site, so that form and level are for an ion that has had no time to diffuse away. Parting into a neutral vacancy and a distant ion is often lower, and is estimated apart, where both were calculated. That adds the vacancy's formation energy to that of the added ion that is its cell's lowest in r²SCAN, with no interaction or barrier. Charge 0 wasn't searched, since all three traps of one electron that we tested gave it to the band in a larger cell. A hop moves the defect by over 1.5 Å, or changes which anions are bonded to each other. It keeps its charge all the way, and in r²SCAN has a barrier back of at least 0.15 eV. Ways on which the charge leaves for a band weren't aimed at, and don't count. A move of under 2.5 Å counts only if the ion both loses a metal and gains one. Changing places with an O was hardly searched. A hop may only cross the void that it's in, and leaving that can take several times as much, so the lowest doesn't show how mobile it is. Its hops were aimed at places between the film's atoms. Most leave its own site vacant, though an O may move in. Those by way of a second vacancy, which may be far lower, weren't searched. A hop's barrier is r²SCAN's highest saddle over the start, with no zero-point energy or correction for images. Where it has several, those within 0.1 eV of that one were tested too, and some lower ones, as where its prefactor is large. Its rate adds the waiting time over any of them that lengthens the wait by a quarter or more in some method. An untested one may still be the slowest. A rate is along that one way, and counts no time in any minimum but the start. A hop's end may fall further. A single hop may be undone, so these aren't the activation energies of diffusion. Climbing-image nudged elastic bands (NEBs) ran towards the likeliest neighbouring minima. A saddle was sought at each hump, and any that converged was relaxed down both sides, until saddles, or NEBs with no hump, joined the two ends, or a few rounds had run. The lowest hops found are given, with each sort of end in turn. Rates are from harmonic transition-state theory with quantum modes and no thermal expansion, times Skodje and Truhlar's tunnelling factor for a parabolic barrier. A prefactor is one saddle's rate divided by exp(−barrier/kT), so it includes the zero-point energy, which the barrier leaves out. Every method's rate has r²SCAN's prefactor, in which any other mode within 15 cm⁻¹ of zero counts as 15. The modes are the whole cell's, at the lower cutoff. Structures and charges are r²SCAN's. A way that was still unjoined after a few rounds of NEBs was dropped, unless those put it under every joined hop, in which case more were run. In, Ga and Zn count as bonded to O, F or N within 2.65, 2.35 and 2.5 Å, and to Cl within 0.35 more. Two anions are bonded within 2.1 Å, or 2.3 with Cl. A metal's count of O leaves out an added O₂. Its bond to O is broken or made if it passes that length by 0.15 Å on both sides.", "film's_making": "The film is modelled by 8 cubic, periodic and stoichiometric cells of 162 atoms, with no surface and no hydrogen of their own. A learned potential cooled each from a melt, at 10 K/ps from 1,900 to 700 K, at no pressure. r²SCAN relaxed the cells to zero pressure, though a cube keeps a shear stress of about 1 GPa, and aged them: it put a vacancy (neutral, and +2) or a proton at each O, or a hydride beside each metal atom, relaxed, undid that and relaxed again, and kept any form that was over 0.04 eV lower with no O–O or metal–metal bond. A wider search can still find lower ones. A sputtered or ALD film isn't made so, and its structure may differ.", "known_errors": "At 14 sites of seven such defects in two compositions, r²SCAN's search was repeated with about twice the starts and paths. Two, of F and Cl in an O's place, found lower starts and hadn't ended. Of the others' 14 lowest barriers, eight stayed within 0.05 eV, and six fell, by 3 to 23%, so a lower hop is often missed. Converged again in cells four times as large, in r²SCAN at the lower cutoff, 13 barriers moved by 0.06 eV (root mean square; 4% of their mean), and one of them by about 20%. Another, which moves 26 atoms, didn't converge there. At the same structures, 94 r²SCAN barriers, none of them O₂'s, differed in VASP by 0.05 eV (root mean square; 4% of their mean), and the oxide ion's by 9%. Against the RPA at the same structures, 131 barriers of F, Cl, N₂ and the oxide ion differed by 8% in r²SCAN, 4% in HSE06, 5% in DD-PBE0 and 14% in HISS (root mean squares, over their mean of 1.3 eV). These defects' prefactors weren't tested, and nor was the harmonic approximation.", "lab_check": "We know of no measured barrier or rate that is surely this defect's, so these values are unchecked.", "cell": {"atoms": "Ga36 Zn36 O90", "side_Å": 12.53, "film's_density_g/cm³": 5.17}, "site": "cell 2, site 115 (Ga2Zn), an O that was chosen at random, apart from its cell's others", "charges": [{"charge": "+1", "start": {"it_is": "a fluoride ion", "its_anions": [{"atom": "F", "its_metals_(and_how_many_O_each_has)": "Zn at 1.97 Å (3 O), Ga at 2.06 Å (4 O), Zn at 2.20 Å (4 O)", "Bader_charge_e": -0.8}]}, "search": "18 relaxations at neighbouring places, 9 NEBs and 8 saddles, some of which may be the same", "hops": [{"hop": "F moves to another place", "its_move_Å": 3.35, "its_metals": {"kept": "Ga", "lost": "Zn2", "gained": "Ga2"}, "from_its_site_at_the_start_and_the_end_Å": [1.0, 4.0], "an_O_ends_within_1_Å_of_where_it_was": false, "saddles_on_the_way": 1, "film's_change": {"furthest_move": "F by 3.35 Å", "move_over_0.5_Å": "1 F"}, "saddle": {"its_unstable_mode_moves_most": "F", "its_anions": [{"atom": "F", "its_metals_(and_how_many_O_each_has)": "Ga at 1.94 Å (4 O), Ga at 2.27 Å (4 O), Zn at 2.27 Å (4 O), Zn at 2.46 Å (4 O)", "Bader_charge_e": -0.8}], "atoms_within_3.5_Å_of_the_moving_F_xyz": "F 0.00 0.00 0.00; Ga 0.43 0.23 -1.88; Ga 2.01 -1.01 0.29; Zn -2.00 1.05 -0.15; O 1.18 -1.52 -1.42; O -0.69 1.86 -1.37; Zn -0.62 -0.40 2.35; O 1.26 -0.99 1.99; O -1.51 1.29 1.68; Ga 0.91 2.65 -0.63; O -1.46 -2.06 1.56; O 1.85 1.51 -1.87; O 3.08 0.49 0.22; O 1.46 2.77 1.12", "imaginary_wavenumber_cm⁻¹": 106}, "end": {"it_is": "a fluoride ion", "its_anions": [{"atom": "F", "its_metals_(and_how_many_O_each_has)": "Ga at 2.02 Å (4 O), Ga at 2.09 Å (4 O), Ga at 2.21 Å (4 O)", "Bader_charge_e": -0.81}]}, "end_over_the_start_eV": {"r²SCAN": 1.3, "HSE06": 1.38, "DD-PBE0": 1.4, "HISS": 1.5, "HSE06, relaxed": 1.38}, "barrier_eV": {"r²SCAN": 1.49, "HSE06": 1.57, "DD-PBE0": 1.6, "HISS": 1.68, "HSE06, relaxed": 1.57}, "barrier's_range_across_methods": {"eV": 0.19, "percent_of_their_mean": 12}, "zero-point_change_eV": -0.02, "rates": {"100 °C": {"prefactor_THz": 5.4, "log10_of_the_rate_per_second": {"r²SCAN": -7.4, "HSE06": -8.4, "DD-PBE0": -8.8, "HISS": -10.0, "HSE06, relaxed": -8.5}, "range_in_decades": 2.6}, "250 °C": {"prefactor_THz": 5.1, "log10_of_the_rate_per_second": {"r²SCAN": -1.6, "HSE06": -2.4, "DD-PBE0": -2.7, "HISS": -3.5, "HSE06, relaxed": -2.4}, "range_in_decades": 1.8}, "400 °C": {"prefactor_THz": 5.0, "log10_of_the_rate_per_second": {"r²SCAN": 1.6, "HSE06": 1.0, "DD-PBE0": 0.7, "HISS": 0.1, "HSE06, relaxed": 0.9}, "range_in_decades": 1.4}}}], "barriers_of_the_other_hops_that_were_found,_in_r²SCAN_at_the_lower_cutoff_eV": [1.76, 2.02, 2.07, 2.67, 3.01]}], "note_on_the_runs": "A run of rough relaxations has up to four, with the time of all and the steps of the longest.", "run_times": ["rough r²SCAN relaxations of a search, in our DFT code, 5 runs (162 atoms): 479 to 1,191 s each on 4 vCPUs (AMD EPYC, Intel Xeon).", "rough r²SCAN bands, with their saddles and descents, in our DFT code, 9 runs (162 atoms): 211 to 2,388 s each on 4 vCPUs (AMD EPYC, AMD EPYC 9755, Intel Xeon).", "r²SCAN saddle search and single point, in our DFT code (162 atoms): 938 s on 8 vCPUs (Intel Xeon).", "single points in HSE06, DD-PBE0, HISS, with the search for lower states, in our DFT code, 2 runs (162 atoms): 37 to 39 s each on one H100.", "HSE06 saddle search and single point, in our DFT code (162 atoms): 22 s on one H100.", "r²SCAN relaxation and single point, in our DFT code (162 atoms): 253 s on 8 vCPUs (AMD EPYC 9755).", "HSE06 relaxation and single point, in our DFT code (162 atoms): 20 s on one H100.", "the whole cell's rough r²SCAN force constants, by finite differences, in our DFT code, 2 runs (162 atoms): 174 to 190 s each on one H100."]}